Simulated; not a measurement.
{"material": "P6₃/mmc Pt₂Si₃(10-10) on I4mm Pb₂ZrTiO₆(110) [perovskite (100)]", "family": "metals on semiconductors and insulators", "design": {"substrate": "Pb2ZrTiO6", "film": "Pt2Si3", "fit": 1}, "method": "One abrupt interface between two stoichiometric slabs in vacuum, at 0 K, with the film strained to the substrate. Indices are on the axes of each space group's standard setting. Each crystal was relaxed beforehand in r²SCAN+rVV10 in VASP. The learned potential PET-MAD ranked its faces and endings, and with D3 chose the arrangement, and but for magnetic metals and some other magnets set the film's thinning and inner displacements and each slab's far face, which DFT holds as they are. r²SCAN+rVV10 in our DFT code (PAW, 480 eV, dipole correction) relaxed up to 6 Å on each side of the interface, and the same atoms of each slab alone, for up to three pairs of endings. The values are those of the pair with the highest work of separation less the cost of its two cuts, which is the potential's less what the bare slabs gain in DFT. Band edges are those of the unstrained bulk crystals in HSE06, plus any spin–orbit shift, lined up by the atoms' potentials in each slab's middle, and followed to the interface along any field there. The spin–orbit shifts of Pb₂ZrTiO₆ are HSE06's own, on that build. They're how far the whole zone's edges move, against the mean potential, when the coupling is turned on.", "check_against_measurements": {"summary": "The barriers were compared with published measurements on 249 pairs, whatever face was measured and with a pair's two barriers related by its measured gap, and were 0.45 eV off for electrons and 0.53 for holes (root mean square), with the largest misses on wide gaps. Their differences between two substrates under one metal beat predicting none, though for electrons only narrowly without the gaps of over 5 eV, but those between two metals on one substrate didn't: they were 0.44 eV off against 0.38, though 70% of those measured at 0.2 eV or more had the right sign. The works were compared with those of 62 pairs, mostly from liquid drops on ceramics or glass and then raised by 28% (the median by which the solid metals' calculated surface energies exceed their liquids' measured surface tensions), and were 0.76 J/m² too high on average, most of all on nitrides, SiC and diamond, and their differences were worse than predicting none (1.04 against 0.54 J/m²). The dipole is unchecked. Where two metals' barriers were calculated to differ by 0.65 eV or more, the measured difference was typically a third of that, so a ranking of metals is the calculation's, and may not hold in real contacts. The 25 electron barriers that were calculated at 0.6 eV or less, with 1.5 eV or more for holes, were 0.5 eV too low on average. About a fifth of the library was added after this comparison: most of its magnets, ordered alloys and semimetals, every crystal of over 24 atoms, and those with Pr, Nd or a noble gas. Eleven electron barriers with those metals, seven of them Cr's, were then 0.77 eV off, or 0.43 without Cr on BN, which was 2.2 eV too low. Three more were stopped unfinished.", "properties": {"electron barrier": {"bar": "missed, with an error in a change of substrate of 0.63 eV, against a bar of 0.40 and 1.31 for predicting no change", "least_change_taken_as_resolved": "0.65 eV"}, "hole barrier": {"bar": "missed, with an error in a change of substrate of 0.80 eV, against a bar of 0.40 and 1.71 for predicting no change", "least_change_taken_as_resolved": "0.8 eV"}}, "failed": {"a barrier's change between two metals on one substrate": "an error of 0.44 eV, against a bar of 0.40 and 0.38 for predicting no change", "work of separation": "an error in a change of 1.04 J/m², against a bar of 0.45 and 0.54 for predicting no change"}}, "known_limit": "Against measurements of liquid metals on crystals with a gap, this method's works of separation did worse than predicting no change. They are those of ideal, clean faces, and can be many times the measured ones, above all on diamond, SiC and nitrides. Our DFT code often warns that a k-mesh, which is shifted off Γ, lacks the crystal's symmetry. For 107 bulk crystals with that warning, the HSE06 gaps were within 0.1 eV of VASP's. Its effect on the slabs is untested.", "warnings": ["Pb₂ZrTiO₆ is a small ordered cell, which stands for a crystal whose mixed atoms are usually disordered. Its gap and band edges may differ from a random one's by a few tenths of an eV.", "Nothing tests how far the two crystals would react in time, or whether this interface could be grown. Other faces, endings or oxygen contents can give very different values."], "caution": "Some of these results are doubtful; see the notes after them.", "substrate": {"formula": "Pb2ZrTiO6", "space_group": "I4mm", "lattice_lengths_A": [5.683, 5.683, 8.287], "face": "(110)", "cells_in_the_ending": 1, "outer_planes_before_relaxing": "ZrTiO₄, Pb₂O₂ at 2.0 Å", "on_the_relaxed_bare_face": "each element's outermost atom lies at a depth of 0.0 Å for O, 0.4 Å for Zr, 0.4 Å for Ti and 1.8 Å for Pb", "hse06_gap_eV": 3.11, "r2scan_rvv10_gap_without_spin_orbit_coupling_eV": 2.58, "spin_orbit_coupling_included": true, "bare_ionisation_energy_eV": 5.95, "bare_electron_affinity_eV": 2.84}, "film": {"formula": "Pt2Si3", "space_group": "P6_3/mmc", "lattice_lengths_A": [3.903, 3.903, 12.003], "face": "(10-10)", "cells_in_the_ending": 1, "outer_planes_before_relaxing": "Si, Pt₂Si₂ at 1.1 Å, Pt₂Si₂ at 2.3 Å (the cut goes through a plane of Si₂, and leaves it partly filled, with Si)", "on_the_relaxed_bare_face": "each element's outermost atom lies at a depth of 0.0 Å for Si and 0.8 Å for Pt", "note": "The lattice lengths are the unstrained crystal's, and the bare levels the strained film's.", "bare_work_function_eV": 5.03}, "fit": "2 cells of Pt₂Si₃(10-10) on 3 of Pb₂ZrTiO₆(110), with [1-210] along [1-10], in 99.9 Å² and 230 atoms; the film is strained by +3.6% and +3.0% in the plane and −3.3% along its normal", "values": {"electron_barrier_eV": 0.79, "hole_barrier_eV": 2.32, "work_of_separation_J_per_m2": 1.27, "shortest_distance_across_A": 1.68, "interface_dipole_eV": 1.39}, "standard_errors": {}, "definitions": {"electron_barrier_eV": "The substrate's conduction edge less the Fermi level.", "hole_barrier_eV": "The Fermi level less the substrate's valence edge.", "work_of_separation_J_per_m2": "The energy to part the interface into two relaxed slabs, with the film still strained.", "shortest_distance_across_A": "The shortest distance between an atom of the substrate and one of the film.", "interface_dipole_eV": "How far joining raises the film's levels against the substrate's, from where a common vacuum level puts them."}, "search": ["the learned potential PET-MAD, with D3's dispersion, relaxed 32 placings of 2 pairs of endings, and has a work of separation of 1.16 J/m² for this one", "Pb₂ZrTiO₆ ends, before relaxing and in one cell of its face, in ZrTiO₄, Pb₂O₂ at 2.0 Å", "Pt₂Si₃ ends, before relaxing and in one cell of its face, in Si, Pt₂Si₂ at 1.1 Å, Pt₂Si₂ at 2.3 Å (the cut goes through a plane of Si₂, and leaves it partly filled, with Si)", "Pb₂ZrTiO₆'s indices are on its ordered cell's axes, and its (110) is the (100) face of its parent perovskite"], "other_endings": ["in the same DFT with Pb₂ZrTiO₆ ending in Pb₂O₂, ZrTiO₄ at 2.1 Å, which ranks 0.06 J/m² behind: electron barrier 1.09 eV, hole barrier 2.02 eV, dipole +1.45 eV and work of separation 1.24 J/m², with a bare ionisation energy of 5.60 eV for Pb₂ZrTiO₆ and Si–O nearest across (its joined cell's furthest atom, of Pb, moved 0.70 Å; less sure, for the start of a reaction or of mixing)"], "bonding": "shortest distance across 1.68 Å (Si–O, the film's atom first); contacts within 1.17 times their covalent radii and 0.7 Å of both atoms' shortest: Si–O 2.0 per nm² at 1.68 Å, Si–Ti 2.0 per nm² at 2.80–2.85 Å, Si–Zr 2.0 per nm² at 2.84–2.87 Å, Pt–Zr 1.0 per nm² at 3.18 Å, Pt–Ti 1.0 per nm² at 3.36 Å", "structure": {"cell_A": [[5.595, 5.769, 0.0], [-11.721, 5.769, 0.0], [0.0, 0.0, 46.08]], "symbols": "O Pb Pb O Zr Ti O O O O O Pb Pb O Zr Ti O O O O O Pb Pb O Zr Ti O O O O O Pb Pb O Zr Ti O O O O O Pb Pb O Zr Ti O O O O O Pb Pb O Zr Ti O O O O O Pb Pb O Zr Ti O O O O O Pb Pb O Zr Ti O O O O O Pb Pb O Zr Ti O O O O O Pb Pb O Zr Ti O O O O O Pb Pb O Zr Ti O O O O O Pb Pb O Zr Ti O O O O O Pb Pb O Zr Ti O O O O O Pb Pb O Zr Ti O O O O O Pb Pb O Zr Ti O O O O Si Pt Pt Si Si Pt Pt Si Si Si Si Pt Pt Si Si Pt Pt Si Si Si Si Pt Pt Si Si Pt Pt Si Si Si Si Pt Pt Si Si Pt Pt Si Si Si Si Pt Pt Si Si Pt Pt Si Si Si Si Pt Pt Si Si Pt Pt Si Si Si Si Pt Pt Si Si Pt Pt Si Si Si Si Pt Pt Si Si Pt Pt Si Si Si", "substrate_atoms": 150, "positions_from_the_learned_potential_A": [[-1.15, 7.33, 6.92], [-7.44, 3.86, 7.02], [-4.65, 7.19, 6.95], [-4.23, 9.47, 7.05], [-1.45, 6.9, 8.92], [-4.48, 9.86, 8.87], [-2.52, 8.63, 8.97], [-5.98, 10.93, 8.81], [-8.73, 5.53, 8.84], [-5.32, 8.03, 9.02], [-4.2, 9.69, 10.89], [-4.52, 7.1, 11.03], [-7.36, 4.09, 10.98], [-1.23, 6.88, 11.01], [-4.44, 9.91, 12.96], [-1.45, 7.01, 12.96], [-5.84, 11.27, 12.96], [-2.77, 8.28, 12.96], [-5.67, 8.22, 12.96], [-8.39, 5.42, 12.96], [-1.26, 6.82, 14.91], [-7.3, 4.28, 14.97], [-4.5, 7.16, 14.97], [-4.23, 9.7, 15.03], [-1.47, 7.02, 16.98], [-4.43, 9.89, 16.98], [-2.87, 8.38, 16.98], [-5.74, 11.17, 16.98], [-8.47, 5.33, 16.98], [-5.59, 8.3, 16.98], [-4.23, 9.7, 18.93], [-4.5, 7.16, 18.99], [-7.3, 4.28, 18.99], [-1.26, 6.82, 19.05], [-4.48, 9.95, 20.99], [-1.47, 7.05, 20.99], [-5.9, 11.29, 20.96], [-2.76, 8.29, 20.96], [-5.66, 8.21, 20.97], [-8.4, 5.41, 20.98], [-1.4, 6.82, 22.99], [-7.28, 4.34, 22.98], [-4.46, 7.22, 23.04], [-4.25, 9.7, 23.01], [-1.48, 7.02, 24.95], [-4.39, 9.9, 24.94], [-2.88, 8.35, 24.86], [-5.73, 11.14, 24.94], [-8.52, 5.37, 24.89], [-5.64, 8.35, 24.88], [-6.92, 7.33, 6.92], [-7.62, 9.63, 7.02], [1.29, 1.42, 6.95], [1.71, 3.7, 7.05], [-7.22, 6.9, 8.92], [1.47, 4.09, 8.87], [-8.29, 8.63, 8.97], [-0.03, 5.16, 8.81], [2.82, 5.53, 8.84], [0.63, 2.26, 9.02], [1.75, 3.92, 10.89], [-10.29, 7.1, 11.03], [-7.54, 9.86, 10.98], [-7.0, 6.88, 11.01], [1.51, 4.14, 12.96], [-7.23, 7.01, 12.96], [0.11, 5.5, 12.96], [-8.54, 8.28, 12.96], [0.28, 2.45, 12.96], [3.16, 5.42, 12.96], [-7.03, 6.82, 14.91], [-7.48, 10.05, 14.97], [-10.27, 7.16, 14.97], [1.72, 3.93, 15.03], [-7.24, 7.02, 16.98], [1.52, 4.12, 16.98], [-8.64, 8.38, 16.98], [0.2, 5.4, 16.98], [3.07, 5.33, 16.98], [0.36, 2.53, 16.98], [1.72, 3.93, 18.93], [-10.27, 7.16, 18.99], [-7.48, 10.05, 18.99], [-7.03, 6.82, 19.05], [1.64, 4.04, 21.02], [-7.22, 7.02, 21.02], [0.12, 5.42, 21.13], [-8.53, 8.28, 20.97], [0.19, 2.52, 20.97], [3.04, 5.53, 20.98], [-7.03, 6.78, 22.95], [-7.38, 9.9, 23.5], [-10.1, 7.13, 23.49], [1.64, 3.94, 23.09], [-7.12, 6.93, 25.1], [1.41, 4.27, 24.97], [-8.56, 8.29, 24.92], [0.11, 5.46, 24.86], [2.96, 5.4, 24.99], [0.28, 2.62, 25.0], [-0.97, 1.56, 6.92], [-1.67, 3.86, 7.02], [1.12, 7.19, 6.95], [-4.06, 3.7, 7.05], [-1.28, 1.13, 8.92], [-4.3, 4.09, 8.87], [-2.34, 2.86, 8.97], [-5.8, 5.16, 8.81], [-2.96, 5.53, 8.84], [0.45, 8.03, 9.02], [-4.03, 3.92, 10.89], [1.26, 7.1, 11.03], [-1.59, 4.09, 10.98], [-1.05, 1.11, 11.01], [-4.26, 4.14, 12.96], [-1.28, 1.24, 12.96], [-5.67, 5.5, 12.96], [-2.59, 2.52, 12.96], [0.1, 8.22, 12.96], [-2.62, 5.42, 12.96], [-1.08, 1.05, 14.91], [-1.53, 4.28, 14.97], [1.27, 7.16, 14.97], [-4.06, 3.93, 15.03], [-1.29, 1.25, 16.98], [-4.25, 4.12, 16.98], [-2.69, 2.61, 16.98], [-5.57, 5.4, 16.98], [-2.7, 5.33, 16.98], [0.18, 8.3, 16.98], [-4.06, 3.93, 18.93], [1.27, 7.16, 18.99], [-1.53, 4.28, 18.99], [-1.08, 1.05, 19.05], [-4.25, 4.13, 20.98], [-1.17, 1.2, 21.06], [-5.67, 5.45, 20.96], [-2.64, 2.51, 21.09], [0.11, 8.18, 21.0], [-2.61, 5.41, 20.98], [-1.22, 1.11, 22.99], [-1.2, 4.24, 22.73], [1.65, 6.98, 22.7], [-4.17, 3.97, 23.1], [-1.37, 1.37, 25.04], [-4.24, 4.09, 24.87], [-2.8, 2.67, 24.96], [-5.54, 5.36, 24.93], [-2.79, 5.38, 25.55], [0.1, 8.38, 25.56], [-9.87, 6.75, 39.16], [-7.49, 7.2, 38.49], [2.28, 3.41, 38.48], [0.5, 5.11, 38.55], [-2.91, 8.4, 38.55], [-6.42, 3.41, 37.56], [1.21, 7.21, 37.56], [2.98, 5.52, 37.55], [-5.39, 7.98, 37.55], [-8.46, 8.2, 36.3], [-1.21, 6.76, 36.66], [-8.87, 5.76, 35.31], [0.88, 1.98, 35.31], [-0.95, 3.68, 35.34], [-4.24, 6.95, 35.35], [-2.17, 7.77, 34.33], [-0.22, 5.74, 34.33], [1.6, 4.07, 34.32], [-6.79, 6.56, 34.32], [-9.86, 6.76, 33.12], [-2.6, 5.32, 33.28], [-7.48, 7.21, 32.07], [2.28, 3.42, 32.08], [0.47, 5.12, 32.11], [-2.87, 8.39, 32.11], [-6.4, 3.42, 31.08], [1.19, 7.2, 31.09], [2.98, 5.52, 31.12], [-5.39, 8.0, 31.12], [-8.46, 8.19, 29.75], [-1.17, 6.72, 30.15], [-8.88, 5.78, 28.94], [0.86, 1.97, 28.95], [-0.86, 3.65, 28.85], [-4.34, 7.02, 28.85], [-2.2, 7.71, 28.05], [-0.24, 5.82, 27.99], [1.56, 4.06, 27.79], [-6.77, 6.55, 27.89], [0.18, 8.26, 27.25], [-7.07, 9.64, 39.16], [-4.69, 10.09, 38.49], [-0.52, 0.52, 38.48], [-2.3, 2.22, 38.55], [-5.71, 5.51, 38.55], [-3.62, 6.3, 37.56], [-1.59, 4.33, 37.56], [0.18, 2.64, 37.55], [-8.19, 5.1, 37.55], [-5.66, 11.08, 36.3], [-4.0, 3.87, 36.66], [-6.08, 8.64, 35.31], [3.68, 4.87, 35.31], [1.85, 6.56, 35.34], [-7.04, 4.07, 35.35], [-4.97, 4.88, 34.33], [-3.02, 2.86, 34.33], [-1.2, 1.19, 34.32], [-4.0, 9.44, 34.32], [-7.06, 9.64, 33.12], [0.2, 8.2, 33.28], [-4.68, 10.09, 32.08], [-0.52, 0.53, 32.07], [-2.32, 2.23, 32.11], [-5.67, 5.5, 32.11], [-3.6, 6.31, 31.08], [-1.6, 4.32, 31.09], [0.19, 2.63, 31.12], [-8.19, 5.11, 31.12], [-5.68, 11.09, 29.74], [-3.96, 3.83, 30.18], [-6.07, 8.68, 28.94], [3.64, 4.83, 28.95], [1.91, 6.5, 28.85], [-7.17, 4.11, 28.85], [-4.99, 4.82, 28.12], [-3.01, 2.91, 28.04], [-1.23, 1.17, 27.9], [-4.0, 9.46, 27.74], [-2.67, 5.32, 27.24]], "relaxed_positions_A": [[-1.15, 7.33, 6.92], [-7.44, 3.86, 7.02], [-4.65, 7.19, 6.95], [-4.23, 9.47, 7.05], [-1.45, 6.9, 8.92], [-4.48, 9.86, 8.87], [-2.52, 8.63, 8.97], [-5.98, 10.93, 8.81], [-8.73, 5.53, 8.84], [-5.32, 8.03, 9.02], [-4.2, 9.69, 10.89], [-4.52, 7.1, 11.03], [-7.36, 4.09, 10.98], [-1.23, 6.88, 11.01], [-4.44, 9.91, 12.96], [-1.45, 7.01, 12.96], [-5.84, 11.27, 12.96], [-2.77, 8.28, 12.96], [-5.67, 8.22, 12.96], [-8.39, 5.42, 12.96], [-1.26, 6.82, 14.91], [-7.3, 4.28, 14.97], [-4.5, 7.16, 14.97], [-4.23, 9.7, 15.03], [-1.47, 7.02, 16.98], [-4.43, 9.89, 16.98], [-2.87, 8.38, 16.98], [-5.74, 11.17, 16.98], [-8.47, 5.33, 16.98], [-5.59, 8.3, 16.98], [-4.23, 9.7, 18.93], [-4.5, 7.16, 18.99], [-7.3, 4.28, 18.99], [-1.26, 6.82, 19.05], [-4.5, 9.96, 20.98], [-1.48, 7.04, 20.98], [-5.9, 11.32, 20.98], [-2.77, 8.28, 20.96], [-5.68, 8.23, 20.97], [-8.4, 5.42, 20.96], [-1.32, 6.86, 22.98], [-7.34, 4.32, 23.02], [-4.53, 7.21, 23.03], [-4.25, 9.73, 23.01], [-1.49, 7.06, 24.92], [-4.43, 9.9, 24.93], [-2.89, 8.38, 24.82], [-5.75, 11.17, 24.92], [-8.55, 5.4, 24.87], [-5.67, 8.39, 24.86], [-6.92, 7.33, 6.92], [-7.62, 9.63, 7.02], [1.29, 1.42, 6.95], [1.71, 3.7, 7.05], [-7.22, 6.9, 8.92], [1.47, 4.09, 8.87], [-8.29, 8.63, 8.97], [-0.03, 5.16, 8.81], [2.82, 5.53, 8.84], [0.63, 2.26, 9.02], [1.75, 3.92, 10.89], [-10.29, 7.1, 11.03], [-7.54, 9.86, 10.98], [-7.0, 6.88, 11.01], [1.51, 4.14, 12.96], [-7.23, 7.01, 12.96], [0.11, 5.5, 12.96], [-8.54, 8.28, 12.96], [0.28, 2.45, 12.96], [3.16, 5.42, 12.96], [-7.03, 6.82, 14.91], [-7.48, 10.05, 14.97], [-10.27, 7.16, 14.97], [1.72, 3.93, 15.03], [-7.24, 7.02, 16.98], [1.52, 4.12, 16.98], [-8.64, 8.38, 16.98], [0.2, 5.4, 16.98], [3.07, 5.33, 16.98], [0.36, 2.53, 16.98], [1.72, 3.93, 18.93], [-10.27, 7.16, 18.99], [-7.48, 10.05, 18.99], [-7.03, 6.82, 19.05], [1.63, 4.02, 21.02], [-7.23, 7.01, 21.01], [0.15, 5.46, 21.13], [-8.55, 8.29, 20.96], [0.15, 2.57, 20.99], [3.04, 5.53, 20.99], [-7.04, 6.82, 22.95], [-7.42, 9.95, 23.5], [-10.17, 7.12, 23.5], [1.61, 4.02, 23.1], [-7.18, 6.97, 25.07], [1.38, 4.26, 24.99], [-8.61, 8.34, 24.93], [0.1, 5.51, 25.0], [2.95, 5.43, 25.02], [0.24, 2.64, 25.01], [-0.97, 1.56, 6.92], [-1.67, 3.86, 7.02], [1.12, 7.19, 6.95], [-4.06, 3.7, 7.05], [-1.28, 1.13, 8.92], [-4.3, 4.09, 8.87], [-2.34, 2.86, 8.97], [-5.8, 5.16, 8.81], [-2.96, 5.53, 8.84], [0.45, 8.03, 9.02], [-4.03, 3.92, 10.89], [1.26, 7.1, 11.03], [-1.59, 4.09, 10.98], [-1.05, 1.11, 11.01], [-4.26, 4.14, 12.96], [-1.28, 1.24, 12.96], [-5.67, 5.5, 12.96], [-2.59, 2.52, 12.96], [0.1, 8.22, 12.96], [-2.62, 5.42, 12.96], [-1.08, 1.05, 14.91], [-1.53, 4.28, 14.97], [1.27, 7.16, 14.97], [-4.06, 3.93, 15.03], [-1.29, 1.25, 16.98], [-4.25, 4.12, 16.98], [-2.69, 2.61, 16.98], [-5.57, 5.4, 16.98], [-2.7, 5.33, 16.98], [0.18, 8.3, 16.98], [-4.06, 3.93, 18.93], [1.27, 7.16, 18.99], [-1.53, 4.28, 18.99], [-1.08, 1.05, 19.05], [-4.26, 4.14, 20.98], [-1.23, 1.2, 21.05], [-5.66, 5.49, 20.98], [-2.62, 2.53, 21.05], [0.11, 8.2, 21.0], [-2.59, 5.4, 20.99], [-1.23, 1.17, 23.01], [-1.24, 4.12, 22.69], [1.47, 6.9, 22.67], [-4.07, 3.97, 23.11], [-1.42, 1.38, 25.05], [-4.25, 4.15, 24.87], [-2.82, 2.74, 25.2], [-5.55, 5.4, 24.86], [-2.8, 5.44, 25.53], [0.08, 8.44, 25.51], [-9.66, 6.61, 39.11], [-7.29, 7.06, 38.44], [2.48, 3.27, 38.43], [0.7, 4.97, 38.5], [-2.71, 8.26, 38.5], [-6.22, 3.27, 37.51], [1.41, 7.07, 37.51], [3.18, 5.38, 37.5], [-5.19, 7.84, 37.5], [-8.25, 8.06, 36.24], [-1.0, 6.62, 36.61], [-8.67, 5.62, 35.26], [1.09, 1.84, 35.26], [-0.75, 3.54, 35.29], [-4.04, 6.81, 35.3], [-1.97, 7.63, 34.28], [-0.02, 5.6, 34.28], [1.8, 3.93, 34.27], [-6.59, 6.42, 34.27], [-9.66, 6.62, 33.07], [-2.4, 5.18, 33.23], [-7.17, 7.18, 32.04], [2.38, 3.16, 32.0], [0.54, 4.82, 32.07], [-2.5, 8.4, 32.05], [-5.98, 3.47, 31.02], [1.22, 6.9, 31.05], [3.09, 5.27, 31.04], [-5.08, 7.96, 31.06], [-8.34, 8.03, 29.68], [-0.91, 6.28, 30.03], [-8.72, 5.64, 28.91], [1.0, 1.76, 28.87], [-0.85, 3.35, 28.78], [-4.13, 6.95, 28.81], [-1.94, 7.62, 28.02], [-0.24, 5.44, 27.86], [1.7, 3.83, 27.74], [-6.61, 6.42, 27.83], [0.21, 8.3, 27.18], [-6.87, 9.5, 39.11], [-4.49, 9.95, 38.44], [-0.31, 0.38, 38.43], [-2.09, 2.08, 38.5], [-5.5, 5.37, 38.5], [-3.42, 6.16, 37.51], [-1.38, 4.19, 37.51], [0.38, 2.5, 37.5], [-7.99, 4.96, 37.5], [-5.46, 10.94, 36.24], [-3.8, 3.73, 36.61], [-5.87, 8.5, 35.26], [3.88, 4.73, 35.26], [2.05, 6.42, 35.29], [-6.84, 3.93, 35.3], [-4.77, 4.74, 34.28], [-2.82, 2.72, 34.28], [-0.99, 1.05, 34.27], [-3.79, 9.3, 34.27], [-6.86, 9.5, 33.07], [0.4, 8.06, 33.23], [-4.37, 10.06, 32.04], [-0.42, 0.27, 32.0], [-2.26, 1.93, 32.07], [-5.31, 5.52, 32.04], [-3.18, 6.36, 31.02], [-1.57, 4.01, 31.06], [0.3, 2.38, 31.04], [-7.88, 5.07, 31.07], [-5.56, 10.93, 29.67], [-3.68, 3.36, 30.05], [-5.91, 8.54, 28.9], [3.78, 4.63, 28.87], [1.93, 6.23, 28.76], [-6.97, 4.02, 28.83], [-4.74, 4.74, 28.14], [-3.02, 2.57, 27.86], [-1.08, 0.93, 27.84], [-3.85, 9.34, 27.67], [-2.62, 5.33, 27.19]], "largest_force_eV_per_A": 0.09}, "notes_on_the_results": {"warnings": ["The comparison with measurements had no search of the whole zone, and took every spin–orbit shift from r²SCAN, so it doesn't test how the edges of Pb₂ZrTiO₆ are found here."]}, "run_times": ["structure search with the learned potential PET-MAD and D3 (230 atoms): 822 s on 16 vCPUs (AMD EPYC).", "r²SCAN+rVV10 potentials and edges of a bulk crystal in our DFT code (10 atoms): 7 s on 16 vCPUs (AMD EPYC).", "HSE06 band edges of a bulk crystal in our DFT code (10 atoms): 39 s on 16 vCPUs (Intel Xeon).", "r²SCAN+rVV10 relaxation of a slab in our DFT code, 5 runs (80 to 230 atoms): 90 to 2,795 s each on 16 vCPUs (Intel Xeon).", "r²SCAN+rVV10 single point of a slab in our DFT code, 2 runs (230 atoms): 478 to 486 s each on 60 vCPUs (Intel Xeon).", "r²SCAN+rVV10 single point of a slab in our DFT code, 3 runs (80 to 150 atoms): 94 to 244 s each on 16 vCPUs (Intel Xeon).", "HSE06 band edges of Pb₂ZrTiO₆, at listed points and over the zone, in our DFT code (10 atoms): 21 s on 16 vCPUs (AMD EPYC).", "HSE06 band edges of Pb₂ZrTiO₆ over the zone, without and with spin–orbit coupling, each started from r²SCAN, in our DFT code (10 atoms): 351 s on 16 vCPUs (Intel Xeon)."]}